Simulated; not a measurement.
{"subject": "a clean grain boundary", "material": "C (diamond)", "boundary": "Σ3 (22-1)/(001)[1-10] asymmetric tilt boundary", "method": "Plane-wave PAW DFT in our DFT code, at 0 K, without vibrations or spin–orbit coupling. The cell is a periodic bicrystal of 150 atoms, with two equivalent boundaries about 11 Å apart. r²SCAN relaxed its atoms (to 0.01 eV/Å, from a shaken start in place of the program's test for saddles) and its third vector, with the other two held at r²SCAN's bulk lattice. The boundary's energy is the bicrystal's excess over the perfect crystal, on the same k-points in the plane. The work of separation is the energy to part one boundary into two faces in the same repeat, so it has no plastic work and no larger reconstruction. The faces are as the cut leaves them, and may keep part of the boundary. They may also be rough, or rebuild within that repeat as they relax. r²SCAN relaxed the faces on a coarser mesh, and their energy is on the bicrystal's. The values in HSE06 and PBEsol are single points on r²SCAN's structures, scaled evenly to each method's own bulk volume. The bicrystal's mesh has 12 k-points (8 in HSE06), a Gaussian smearing of 0.01 eV is extrapolated to none, and the smooth cutoff's middle is 450 eV in r²SCAN, 390 eV in HSE06 and 450 eV in PBEsol. The search for lower electronic states was on for these energies.", "search": "Potentials only proposed the structures. 3,302 trials, many with annealing, varied the grains' slide and the boundary's number of atoms, in repeats of up to 2 coincidence cells. Most ran on Tersoff's and Kumagai's potentials for silicon, scaled to this lattice, and the learned potential PET-MAD ranked the best. The first two searches, which were independent, did not end on the same energy. r²SCAN relaxed 3 candidates, and this is the lowest that ended soundly, or the simplest within 0.003 J/m² plus 0.7% of it. The cut is the weakest that the potential found in 805 trials, in the boundary's own repeat and a larger one. It tried flat and wavy cuts, and others from annealing which side each atom goes to, on a fitted count of broken bonds.", "lab_check": "Our energies of semiconductors' boundaries have no lab check, as we found no usable measurement in Si or Ge.", "our_tests": "These are of samples from all our crystals. Of 62 boundaries searched again, about three times as long and from other seeds, 4 fell by 3 to 5% in energy and no other by over 1%. In 30, grains 1.7 times as thick changed the energy by 1.3% on average (at most 6.5%), and the excess volume by 0.03 Å (10% of its mean). Relaxing 13 again, with no symmetry and the program's own tolerances and test for saddles, left 12 within 0.5%, while one grain of the other transformed. On six, VASP's r²SCAN was within 3% of our DFT code's in the work of separation, and in the energy within 4%, or 0.003 J/m² for a twin of 0.02.", "doubts": ["Its work of separation is an upper bound, as a larger repeat or a further search may find a weaker cut.", "Some of these results are doubtful; see the notes after them."], "geometry": {"disorientation_deg": 60, "lower_grain's_directions": {"x": "[1-10]", "y": "[-1-1-4]"}, "r²SCAN_lattice_constants_A": [3.56, 3.56, 3.56], "in_series": ["the misorientation of the (111) twin, on other planes through [1-10], at 54.7° (the plane's inclination to (111))"]}, "boundary_energy_J_m2": {"r²SCAN": 3.608, "HSE06": 3.766, "PBEsol": 3.466}, "work_of_separation_J_m2": {"r²SCAN": 6.54, "HSE06": 7.49, "PBEsol": 7.65}, "agreement": "The methods agree on the sign of the boundary's energy, and span 8% of r²SCAN's value. The methods agree on the sign of the work of separation, and span 17% of r²SCAN's value.", "in_the_RPA": {"method": "The RPA on r²SCAN's orbitals, structure and lattice, with a screening cutoff of 400 eV, beside r²SCAN on the same coarse mesh. Its convergence wasn't tested.", "mesh": [3, 2, 1], "boundary_energy_J_m2": {"RPA": 3.727, "r²SCAN": 3.606}}, "r²SCAN_plain_faces": {"about": "r²SCAN relaxed the perfect crystal's slab, 14 Å thick or more and in its smallest repeat, at the flat cut on this plane that the potential found weakest. Where the grains' planes differ, it's the mean of their two slabs. They weren't rebuilt, and here lie well above the faces that the boundary's own cut leaves. The work to those faces is the work of that cleaving less the boundary's energy.", "work_of_cleaving_the_perfect_crystal_J_m2": 13.47, "work_of_separation_to_those_faces_J_m2": 9.87}, "r²SCAN_form": {"about": "A bond joins atoms within 1.93 Å. An atom is disturbed if its nearest shells, of twelve or more atoms, lie, as a root mean square, over a tenth of the shortest bond from their places in either grain. A hole's radius is the distance from its middle to the nearest nucleus. Counts are for one boundary.", "excess_volume_A3_per_A2": 0.16, "repeat_in_coincidence_cells": 2, "repeat's_area_A2": 38.0, "the_boundary's_plane_is": "no mirror or glide plane", "disturbed_atoms_per_nm2": 92.1, "net_bonds_missing_per_nm2": 2.6, "bonds_cut_in_separation_per_nm2": 23.7, "shortest_distances_A": {"bicrystal": {"C–C": 1.43}, "bulk": {"C–C": 1.54}}, "roomiest_hole's_radius_A": {"bicrystal": 1.9, "bulk": 1.54}}, "r²SCAN_sites": {"about": "The 12 most disturbed of the boundary's unlike sites, and then the bulk's.", "columns": ["element", "height_over_the_boundary_A", "in_each_repeat", "bonds", "shortest_bond_A", "mean_bond_A", "voronoi_volume_A3", "bader_charge_e", "moment_muB"], "rows": [["C", -1.47, 1, 4, 1.45, 1.54, 5.7, 0.03, 0.01], ["C", 1.7, 2, 4, 1.55, 1.59, 6.4, -0.04, 0.0], ["C", -0.02, 1, 4, 1.54, 1.56, 6.0, -0.01, 0.0], ["C", 0.92, 1, 4, 1.43, 1.5, 5.4, 0.01, 0.0], ["C", -0.14, 1, 4, 1.52, 1.54, 5.6, 0.0, -0.01], ["C", 0.78, 1, 4, 1.55, 1.56, 5.8, -0.03, -0.01], ["C", -0.47, 1, 3, 1.48, 1.49, 6.9, -0.07, -0.28], ["C", 0.09, 1, 4, 1.43, 1.5, 5.1, 0.02, 0.0], ["C", -0.92, 2, 4, 1.51, 1.56, 6.2, -0.06, 0.0], ["C", -0.14, 1, 4, 1.51, 1.57, 5.8, 0.04, -0.02], ["C", 0.22, 2, 4, 1.54, 1.55, 5.8, 0.01, -0.02], ["C", -1.87, 2, 4, 1.52, 1.54, 5.7, 0.01, 0.0], ["C", "bulk", null, 4, 1.54, 1.54, 5.6, 0.0, 0.0]]}, "band_edges_eV": {"about": "The bicrystal's levels are of its sampled k-points alone, which can miss their extremes by tenths of an eV, and a level within about 0.05 eV of an edge can't be told from it. The grains' edges are the perfect crystal's, aligned by the potentials at the atoms in their middles, and where the grains differ, the edge nearer to midgap is taken, and their offset alone narrows the cell's gap. A level beyond its edge, or a gap wider than the crystal's, comes from that sampling or the thin grains, and means only that no level was found in the gap there.", "r²SCAN": {"gap": 1.79, "the_perfect_crystal's_gap": 4.36, "highest_filled_level_over_the_valence_edge": -0.08, "lowest_empty_level_over_the_conduction_edge": -2.54, "upper_grain's_edges_over_the_lower's": -0.12}, "HSE06": {"gap": 2.52, "the_perfect_crystal's_gap": 5.36, "highest_filled_level_over_the_valence_edge": -0.01, "lowest_empty_level_over_the_conduction_edge": -2.73, "upper_grain's_edges_over_the_lower's": -0.13}, "PBEsol": {"gap": 1.34, "the_perfect_crystal's_gap": 4.04, "highest_filled_level_over_the_valence_edge": -0.02, "lowest_empty_level_over_the_conduction_edge": -2.6, "upper_grain's_edges_over_the_lower's": -0.12}}, "r²SCAN_other_forms": [{"repeat_in_coincidence_cells": 2, "boundary_energy_J_m2": 3.576, "excess_volume_A3_per_A2": 0.25}, {"repeat_in_coincidence_cells": 2, "boundary_energy_J_m2": 3.603, "excess_volume_A3_per_A2": 0.25}], "r²SCAN_structure": {"about": "The relaxed bicrystal, in Cartesian Å. One boundary lies at z = 11.28, and the other at about 0.", "cell": [[5.035, 0.0, 0.0], [2.517, 7.552, 0.0], [2.517, 0.91, 22.566]], "atoms": ["C 5.03 5.10 0.09", "C 2.52 5.19 0.20", "C 5.03 0.16 0.21", "C 5.03 2.37 0.54", "C 2.52 2.22 0.56", "C 1.27 3.09 0.79", "C 3.77 3.09 0.79", "C 1.39 0.07 0.99", "C 3.64 0.07 0.99", "C 2.52 1.09 1.54", "C 5.03 5.56 1.64", "C 2.52 5.62 1.66", "C 6.26 6.43 1.94", "C 3.80 6.43 1.94", "C 3.76 3.55 2.28", "C 6.31 3.55 2.28", "C 5.03 4.36 2.56", "C 2.52 4.39 2.57", "C 5.03 1.53 2.89", "C 2.52 1.47 2.93", "C 1.25 2.31 3.17", "C 3.78 2.31 3.17", "C 3.78 6.91 3.42", "C 6.29 6.91 3.42", "C 5.03 0.21 3.67", "C 2.52 0.20 3.76", "C 5.03 4.82 4.04", "C 2.52 4.82 4.05", "C 3.77 5.66 4.33", "C 6.30 5.66 4.33", "C 6.29 2.73 4.66", "C 3.78 2.73 4.66", "C 2.52 3.57 4.94", "C 5.03 3.57 4.94", "C 5.03 0.63 5.23", "C 2.52 0.62 5.23", "C 1.26 1.47 5.53", "C 3.78 1.47 5.53", "C 6.29 6.09 5.82", "C 3.77 6.09 5.82", "C 5.03 6.93 6.12", "C 7.55 6.92 6.13", "C 2.52 3.98 6.41", "C 5.03 3.99 6.41", "C 6.30 4.82 6.70", "C 3.77 4.82 6.70", "C 3.78 1.89 7.02", "C 6.29 1.89 7.02", "C 5.03 2.73 7.31", "C 2.52 2.73 7.31", "C 5.03 7.36 7.59", "C 7.55 7.34 7.68", "C 3.77 0.64 7.93", "C 1.26 0.64 7.93", "C 6.30 5.24 8.18", "C 3.77 5.24 8.18", "C 5.03 6.08 8.42", "C 7.55 6.02 8.46", "C 5.03 3.16 8.78", "C 2.52 3.19 8.80", "C 3.79 4.00 9.08", "C 6.28 4.00 9.08", "C 6.32 1.12 9.42", "C 3.75 1.12 9.42", "C 5.03 1.93 9.69", "C 2.52 1.99 9.71", "C 5.03 6.46 9.82", "C 6.16 7.49 10.37", "C 3.91 7.49 10.37", "C 6.28 4.47 10.56", "C 3.79 4.47 10.56", "C 5.03 5.34 10.79", "C 7.55 5.18 10.81", "C 7.55 7.39 11.14", "C 5.03 2.36 11.15", "C 2.52 2.45 11.26", "C 5.03 7.61 11.37", "C 6.25 3.25 11.50", "C 3.82 3.25 11.50", "C 7.55 6.14 11.99", "C 5.03 1.10 12.07", "C 5.03 6.23 12.07", "C 2.52 1.22 12.20", "C 3.78 6.12 12.91", "C 6.29 6.12 12.91", "C 4.19 3.57 12.99", "C 5.88 3.57 12.99", "C 6.27 1.12 13.01", "C 3.80 1.12 13.01", "C 6.26 4.85 13.79", "C 3.81 4.85 13.79", "C 6.30 7.38 13.84", "C 8.80 7.38 13.84", "C 3.84 2.35 13.88", "C 6.23 2.35 13.88", "C 7.55 4.83 14.67", "C 2.52 2.37 14.71", "C 5.03 7.38 14.73", "C 7.55 7.37 14.74", "C 5.03 4.89 14.74", "C 5.03 2.33 14.81", "C 7.55 6.10 15.60", "C 7.55 3.61 15.61", "C 2.52 1.09 15.61", "C 5.03 6.12 15.63", "C 5.03 3.61 15.64", "C 5.03 1.08 15.66", "C 6.30 6.11 16.51", "C 3.77 6.11 16.51", "C 3.77 3.61 16.51", "C 6.30 3.61 16.51", "C 3.77 1.08 16.52", "C 6.30 1.08 16.52", "C 6.30 7.38 17.40", "C 8.81 7.38 17.40", "C 6.30 4.85 17.40", "C 3.77 4.85 17.40", "C 3.77 2.35 17.41", "C 6.30 2.35 17.41", "C 5.03 7.38 18.26", "C 5.03 4.85 18.27", "C 5.03 2.34 18.29", "C 7.55 7.37 18.30", "C 7.55 4.86 18.31", "C 7.55 2.36 18.32", "C 5.03 6.14 19.11", "C 5.03 3.57 19.18", "C 2.52 1.09 19.18", "C 5.03 1.09 19.19", "C 7.55 6.09 19.20", "C 7.55 3.64 19.25", "C 6.23 6.11 20.04", "C 8.87 6.11 20.04", "C 3.77 1.08 20.07", "C 6.30 1.08 20.07", "C 3.81 3.61 20.13", "C 6.26 3.61 20.13", "C 8.83 7.34 20.91", "C 6.27 7.34 20.91", "C 5.88 4.89 20.93", "C 4.19 4.89 20.93", "C 6.29 2.34 21.00", "C 3.78 2.34 21.00", "C 7.55 7.24 21.72", "C 5.03 2.23 21.85", "C 5.03 7.36 21.85", "C 7.55 2.32 21.93", "C 8.85 5.21 22.41", "C 6.25 5.21 22.41", "C 7.55 8.40 22.55"]}, "notes_on_the_results": {"doubts": ["Few or none of the search's random starts led straight to this form, so a lower one may well exist.", "In r²SCAN and HSE06 the bicrystal is spin-polarised.", "In r²SCAN, HSE06 and PBEsol the cleaved cell is spin-polarised."]}, "run_times": ["search for the boundary's low forms, on Tersoff's potential for silicon (in LAMMPS) and the learned potential PET-MAD, 2 runs: 753 to 968 s each on 16 vCPUs (AMD EPYC, Intel Xeon).", "search for the boundary's low forms, on Kumagai's potential for silicon (in LAMMPS) and the learned potential PET-MAD, 2 runs: 740 to 976 s each on 16 vCPUs (AMD EPYC).", "r²SCAN relaxation of the bulk, in our DFT code (2 atoms): 4 s on 16 vCPUs (AMD EPYC).", "r²SCAN relaxation of one form of the boundary, with single points of it and of the perfect crystal, in our DFT code, 3 runs (146 to 150 atoms): 49 to 73 s each on 16 vCPUs (AMD EPYC, Intel Xeon).", "r²SCAN single points of the bicrystal and the perfect crystal, in our DFT code (150 atoms): 556 s on 16 vCPUs (Intel Xeon).", "search for the weakest cut, on the learned potential PET-MAD, 2 runs (150 to 300 atoms): 190 to 335 s each on 16 vCPUs (AMD EPYC).", "r²SCAN relaxation and single point of the cleaved cell, in our DFT code (150 atoms): 2,476 s on 32 vCPUs (AMD EPYC).", "search for the weakest cut, by annealing on broken bonds and then on the learned potential PET-MAD, 2 runs (150 to 300 atoms): 307 to 876 s each on 16 vCPUs (AMD EPYC, Intel Xeon).", "r²SCAN relaxation and single point of the cleaved cell, in our DFT code, 2 runs (48 to 150 atoms): 32 to 96 s each on one H100.", "HSE06 relaxation of the bulk, in our DFT code (2 atoms): 16 s on 16 vCPUs (AMD EPYC).", "HSE06 single points of the bicrystal and the perfect crystal, in our DFT code (150 atoms): 64 s on one H100.", "HSE06 single point of the cleaved cell, in our DFT code (150 atoms): 130 s on one H100.", "PBEsol relaxation of the bulk, in our DFT code (2 atoms): 5 s on 16 vCPUs (AMD EPYC).", "PBEsol single points of the bicrystal and the perfect crystal, in our DFT code (150 atoms): 18 s on one H100.", "PBEsol single point of the cleaved cell, in our DFT code (150 atoms): 27 s on one H100.", "r²SCAN single points of the bicrystal and the perfect crystal, in our DFT code, 2 runs (146 atoms): 17 to 25 s each on one H100.", "search for the perfect crystal's weakest flat cut, on the learned potential PET-MAD (48 atoms): 73 s on 8 vCPUs (AMD EPYC).", "r²SCAN relaxation and single point of the cleaved cell, in our DFT code (16 atoms): 250 s on 8 vCPUs (Intel Xeon).", "r²SCAN and RPA single points of the bicrystal and the perfect crystal, in our DFT code (150 atoms): 370 s on one H100."]}